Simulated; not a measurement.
{"property": "binding of a point defect to a dislocation", "host": "W", "host_structure": "bcc", "dislocation": "1/2⟨111⟩ 71° mixed dislocation", "burgers_vector": "1/2⟨111⟩, 2.73 Å long", "line": "⟨111⟩", "glide_plane": "{110}", "defect": "In in place of W", "series": ["Substitutes for W, and its vacancy, at the 1/2⟨111⟩ 71° mixed dislocation in W, by defect", "In in place of W at the dislocations of W, by dislocation", "Substitutional In at the 1/2⟨111⟩ 71° mixed dislocation in bcc elements, by host"], "definition": "The defect's energy in the perfect crystal less that at its best place found at the core, each over the same cell without it, so that a positive value means attraction. The defect is defined by the atoms added and removed, and may take any shape.", "cell": "A periodic cell of 609 atoms, 8.2 Å long along the line, has two straight dislocations of opposite sign. Each lies 22 Å from the nearest other, and the cell was strained to cancel its mean normal stresses across the line, which leaves shear stresses of up to 0.9 GPa. One dislocation takes the defect.", "method": "Plane-wave PAW DFT in our DFT code, at 0 K, with no vibrations or spin–orbit coupling. Every run has a cutoff of 330 eV (the middle of its fade, and below the program's default for many elements), with our DFT code's larger frozen core for W, and Gaussian smearing of 0.25 eV. PBEsol relaxed the structures, at its own lattice. The values in r²SCAN and RPBE are single points on those, scaled to each one's own volume. Each supercell's energy follows our DFT code's search for lower electronic states, magnetic ones included. The reference is a perfect supercell of 216 atoms with the same length along the line. Forces are under 0.02 eV/Å, with the atoms over 11 Å across the line from the defect held, on a 1×1×2 k-mesh that is shifted by a quarter step. Half-shifted meshes of 2×2×8 and 3×3×8 in the two cells, run from the same moments with no new search, change PBEsol's binding by -0.06 eV, which is added to each method's value. They also decide between places within 0.08 eV.", "search": "At the core the learned potential PET-MAD made 31 relaxations, from unlike sites and from random leaps. DFT relaxed 4 structures: the lowest of those and some sites picked for their strain or bonding. The perfect crystal was searched likewise, with 1 in DFT.", "known_errors": "This kind of calculation narrowly missed its check against measurements. r²SCAN gave 9 of 13 bindings within a factor of 1.5 (median error 18%), while H in Al, N in Fe, O in Ta and Ag in Al were 36 to 70% too weak. Differences between like cases had 13 of 16 signs right, but a median error of 53%, where 50% was allowed. That covers only the hosts Al, Fe, Ni, Cu, Ag, Ta and W. In a test with embedded-atom potentials, this cell bound a vacancy 9% more strongly in W and 9% more strongly in Fe than a cell over twice as wide. In 5 DFT repeats, a line at least half as long again changed the binding by 0.015 eV (3%) on average. In 11 random cases, a search twice as wide and from another seed changed none by over 0.03 eV (3%). On nine bindings in Al, Cu, Mo and W, eight of them in smaller cells, r²SCAN in VASP differed by 0.012 eV (2%) on average, and by at most 0.035 eV (9%). On 27 in Al, Nb and Ta it differed by 0.029 eV (4%) on average, and most for Fe, whose moments differed too: by 0.12 eV (14%) in Ta, and by 0.23 eV in Nb, where our DFT code found no binding. In 58 tests of r²SCAN, PBEsol and RPBE on small cells, these settings gave forces within 0.5% of those at 600 eV with the default cores.", "binding_energy_eV": {"PBEsol": 1.16, "r²SCAN": 1.2, "RPBE": 1.18}, "agreement": "All find attraction. They span 0.04 eV, or 3% of their mean size.", "by_place": {"about": "PBEsol's binding at each unlike place that it relaxed, on the relaxations' mesh, plus the finer meshes' change of the best place's binding. So the other rows can be 0.1 eV off.", "columns": ["x from the core's middle (Å)", "y", "the clean site's volume (% over the crystal's)", "nearest atoms", "binding (eV)"], "rows": [[-1.3, 1.9, 13.0, "12 W at 2.76–3.42 Å", 1.16], [1.2, -0.4, -2.9, "12 W at 2.57–3.19 Å", 0.18], [-16.2, 0.2, -0.1, "14 W at 2.79–3.14 Å", 0.02, "between the dislocations"], [0.0, -2.7, -5.1, "14 W at 2.68–3.10 Å", -0.29]]}, "structures_in_PBEsol": {"about": "Of the main states. Atoms are given in Å from the guest, with z along the line, and at the core y normal to {110}. The crystal's nearest neighbours are 2.73 Å apart. A Löwdin charge depends on its basis, and suits only a comparison of the two places.", "clean_core": {"atoms_unlike_the_crystal's_by_common_neighbour_analysis_in_2.73_ang_of_line": {"other": 4}}, "at_the_core": {"ang_from_the_core's_middle": 2.3, "side": "away from the extra half-plane (stretched)", "clean_site's_Voronoi_volume_percent_over_the_crystal's": 13.0, "nearest_atoms": "12 W at 2.76–3.42 Å", "ang_off_its_site": 0.28, "host_atoms_that_moved_over_0.3_bonds": 0, "Lowdin_charge_e": -0.77, "moment_added_to_the_cell_muB": 0.0, "atoms": ["In 0.00 0.00 0.00", "W 0.13 -2.44 -1.28", "W 1.48 2.18 -0.82", "W -0.29 -0.01 2.76", "W 0.15 -2.40 1.47", "W -1.48 2.22 0.95", "W -0.29 -0.07 -2.82", "W -1.44 2.15 -1.80", "W 1.38 2.08 1.95", "W -2.23 -2.26 0.63", "W -3.07 0.07 -1.03", "W 3.07 0.00 1.19", "W 3.05 0.00 -1.55", "W 2.48 -2.39 -0.38", "W -3.05 0.09 1.70", "W -2.24 -2.27 -2.11"]}, "in_the_perfect_crystal": {"nearest_atoms": "14 W at 2.79–3.14 Å", "ang_off_its_site": 0.0, "host_atoms_that_moved_over_0.3_bonds": 0, "Lowdin_charge_e": -0.75, "moment_added_to_the_cell_muB": 0.0, "atoms": ["In 0.00 0.00 0.00", "W 0.00 0.00 -2.79", "W 0.00 0.00 2.79", "W -2.64 0.00 -0.93", "W 2.64 0.00 0.93", "W -1.32 -2.28 0.93", "W 1.32 -2.29 -0.93", "W 1.32 2.28 -0.93", "W -1.32 2.29 0.93", "W -1.28 2.22 -1.81", "W 1.28 -2.22 1.81", "W -1.28 -2.22 -1.81", "W 2.56 0.00 -1.81", "W -2.56 0.00 1.81", "W 1.28 2.22 1.81"]}}, "run_times": ["PBEsol relaxation of the host alone in the dipole's cell, with a search for lower electronic states, in our DFT code (609 atoms): 134 s on one H200.", "a search of a defect's sites and shapes, with the learned potential PET-MAD, 2 runs (216 to 609 atoms): 58 to 131 s each on 16 vCPUs (Intel Xeon).", "PBEsol relaxation of the defect in the dipole's cell, with a search for lower electronic states, in our DFT code, 4 runs (609 atoms): 120 to 127 s each on one H100.", "PBEsol single point of the host alone in the dipole's cell, on a finer mesh, in our DFT code (609 atoms): 82 s on one H100.", "PBEsol single point of the defect in the dipole's cell, on a finer mesh, in our DFT code (609 atoms): 94 s on one H100.", "r²SCAN single point of the defect in the dipole's cell, with a search for lower electronic states, in our DFT code (609 atoms): 185 s on one H100.", "r²SCAN single point of the host alone in the dipole's cell, with a search for lower electronic states, in our DFT code (609 atoms): 190 s on one H200.", "RPBE single point of the defect in the dipole's cell, with a search for lower electronic states, in our DFT code (609 atoms): 103 s on one H100.", "RPBE single point of the host alone in the dipole's cell, with a search for lower electronic states, in our DFT code (609 atoms): 99 s on one H100.", "PBEsol relaxation of the host alone in the perfect supercell, with a search for lower electronic states, in our DFT code (216 atoms): 1,036 s on 8 vCPUs (AMD EPYC).", "PBEsol relaxation of the defect in the perfect supercell, with a search for lower electronic states, in our DFT code (216 atoms): 1,490 s on 8 vCPUs (AMD EPYC).", "PBEsol single point of the host alone in the perfect supercell, on a finer mesh, in our DFT code (216 atoms): 25 s on one H200.", "PBEsol single point of the defect in the perfect supercell, on a finer mesh, in our DFT code (216 atoms): 26 s on one H200.", "r²SCAN single point of the defect in the perfect supercell, with a search for lower electronic states, in our DFT code (216 atoms): 2,367 s on 8 vCPUs (AMD EPYC).", "r²SCAN single point of the host alone in the perfect supercell, with a search for lower electronic states, in our DFT code (216 atoms): 1,299 s on 8 vCPUs (AMD EPYC).", "RPBE single point of the defect in the perfect supercell, with a search for lower electronic states, in our DFT code (216 atoms): 1,571 s on 8 vCPUs (AMD EPYC).", "RPBE single point of the host alone in the perfect supercell, with a search for lower electronic states, in our DFT code (216 atoms): 767 s on 8 vCPUs (AMD EPYC)."]}